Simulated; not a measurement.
{"film": "amorphous InGaZnO₄ of low density (4.75 g/cm³)", "defect": "two H in an oxygen vacancy", "series": "Pairs of H in oxygen vacancies in amorphous InGaZnO₄ of low density (4.75 g/cm³), from site to site", "method": "Plane-wave PAW DFT in our DFT code, at the one k-point (¼, ¼, ¼) and at the film's own fixed lattice. r²SCAN found the structures, with the middle of a smooth cutoff at 330 eV in the searches and then at 540 eV. HSE06, DD-PBE0 and HISS are single points at those structures, at 510 eV. DD-PBE0 has 1/ε∞ = 0.337 of exact exchange, by the film's calculated ε∞, and HISS is a double range-separated hybrid. An even number of electrons was relaxed without spin, and then tested for a lower magnetic state in r²SCAN, but in the hybrids only at saddles with a narrow gap. \"HSE06, relaxed\" is no single point, but has each structure converged again in HSE06. At each charge DFT relaxed starting structures about the site, and for a full shell that stayed there a learned potential proposed more. The lowest form at the site was taken, which needn't be the lowest in the cell. Where hops were searched, it then settled, step by step, into any lower minimum that it reaches with its electrons kept, either over less than 0.2 eV or, if that minimum is no hop away, by a way no higher than its lowest hop. Values are for the settled form unless they say otherwise. At charge 0 only forms with both H on metals were searched, and others may lie lower. At +2, which was searched less widely, the pair is H₂, or one H on metal with a hydroxyl near it. A hop moves an O or H by over 1.5 Å to another site, or changes what an H is bonded to. It keeps any trapped electrons at every minimum and saddle on its way, and in r²SCAN has a barrier back of at least 0.15 eV. Its barrier is r²SCAN's highest saddle over the start, with no zero-point energy or correction for images. Where it has several, those within 0.1 eV of that one were tested too, and some lower ones, as where its prefactor is large. Its rate adds the waiting time over any of them that lengthens the wait by a quarter or more in some method. An untested one may still be the slowest. A rate is along that one way, and counts no time in any minimum but the start. A hop's end may fall further. A single hop may be undone, so these aren't the activation energies of diffusion. Climbing-image nudged elastic bands (NEBs) ran towards the likeliest neighbouring minima. A saddle was sought at each hump, and any that converged was relaxed down both sides, until saddles, or NEBs with no hump, joined the two ends, or a few rounds had run. The lowest hops found are given, with each sort of end in turn. Rates are from harmonic transition-state theory with quantum modes and no thermal expansion, times Skodje and Truhlar's tunnelling factor for a parabolic barrier. A prefactor is one saddle's rate divided by exp(−barrier/kT), so it includes the zero-point energy, which the barrier leaves out. Every method's rate has r²SCAN's prefactor, in which any other mode within 15 cm⁻¹ of zero counts as 15. The modes are the whole cell's, at the lower cutoff. Structures and charges are r²SCAN's. In, Ga and Zn count as bonded to O within 2.65, 2.35 and 2.5 Å, and to H within 2.45, 2.2 and 2.25. A bond to O is broken or made if it passes that by 0.15 Å on both sides. Coordinates are in Å from the O, the vacant site, the H or the middle of two H.", "film's_making": "The film is modelled by 8 cubic, periodic and stoichiometric cells of 168 atoms, with no surface and no hydrogen of their own. A learned potential cooled each from a melt, at 10 K/ps from 1,900 to 700 K, in a swollen box that it then released, which left it less dense, with wider voids. r²SCAN relaxed the cells to zero pressure, though a cube keeps a shear stress of about 1 GPa, and aged them: it put a vacancy (neutral, and +2) or a proton at each O, or a hydride beside each metal atom, relaxed, undid that and relaxed again, and kept any form that was over 0.04 eV lower with no O–O or metal–metal bond. A wider search can still find lower ones. A sputtered or ALD film isn't made so, and its structure may differ.", "known_errors": "At 34 sites r²SCAN's search was repeated with twice the effort and another seed. Of their 50 lowest barriers, 37 stayed within 0.05 eV. The rest moved by a median of 24%, and three several-fold, mostly as the defect began in another form. At the full cutoff and with opposite finite differences, 12 hops' r²SCAN prefactors moved by 0.08 of a decade (root mean square; 20%), but the harmonic approximation itself wasn't tested. Converged again in cells eight times as large, in r²SCAN at the lower cutoff, 61 barriers moved by 0.10 eV (root mean square; 12% of their mean), and most where the defect rearranges the film widely. Nine more had saddles whose filled level lay over r²SCAN's conduction edge or within 0.3 eV of it, and at least four of those ionised. Even with their electrons kept at the defect, the nine fell by 25% on average (17% in HSE06 at those structures), and two by over 75%. At the same structures, 31 r²SCAN barriers differed in VASP by 0.05 eV (root mean square; 6%). Against the RPA at the same structures, 36 barriers of defects with H were on average 12% lower in r²SCAN, and 7 to 8% in HSE06 and DD-PBE0, while HISS's scattered by 12%. For 24 of bare vacancies, the root mean square difference was 5% in HSE06 and DD-PBE0, 10% in r²SCAN and 14% in HISS.", "lab_check": "We found no measured barrier or rate that is known to be this defect's, so these values are unchecked. Models of films' anneals and transistors' drift that were built on like calculations have missed their tests against measurements.", "cell": {"atoms": "In24 Ga24 Zn24 O96", "side_Å": 13.98, "film's_density_g/cm³": 4.75}, "site": "cell 8, site 99 (In2GaZn), an O that was chosen at random, apart from its cell's others, but its defect then led to a lower form of the cell, in which it needn't be a typical one", "charges": [{"charge": "0", "start": {"vacant_O_site_in_the_perfect_film": {"its_metals_(and_how_many_O_each_has)": "Ga at 1.88 Å (4 O), In at 2.13 Å (6 O), In at 2.24 Å (6 O), Zn at 2.25 Å (5 O)", "Bader_charge_e": -1.31, "electron's_potential_energy_over_the_mean_at_O_eV": 0.08}, "hydrogen_is": "two H on metals", "hydrogen": [{"nearest_O_Å": 2.561, "its_metals": "Ga at 1.61 Å (3 O), Zn at 1.95 Å (3 O)", "other_H_Å": 2.429, "Bader_charge_e": -0.45}, {"nearest_O_Å": 2.697, "its_metals": "In at 1.79 Å (4 O), In at 2.07 Å (5 O)", "other_H_Å": 2.429, "Bader_charge_e": -0.44}]}, "search": "31 relaxations at neighbouring places, 25 NEBs and 29 saddles, after pooling with another search in this cell", "ionising": "It can give electrons to the conduction band, as it becomes one H on metal and a hydroxyl. In r²SCAN the lowest such way found has its top 1.66 eV over the start. That is only an upper bound, and has no rate, since the band lies well over its true edge at this k-point.", "hops": [{"hop": "H moves among the metals", "saddles_on_the_way": 2, "H_moves_Å": [1.38, 2.47], "film's_change": {"furthest_move": "O by 1.78 Å", "move_over_0.5_Å": "5 O, 1 Ga, 1 In and 2 Zn", "bonds_broken": "3 In–O and 1 Zn–O", "bonds_made": "1 In–O, 1 Ga–O and 2 Zn–O"}, "saddle": {"its_unstable_mode_moves_most": "H", "hydrogen": [{"nearest_O_Å": 2.676, "its_metals": "Ga at 1.56 Å (3 O)", "other_H_Å": 2.218, "Bader_charge_e": -0.42}, {"nearest_O_Å": 2.408, "its_metals": "In at 1.75 Å (4 O)", "other_H_Å": 2.218, "Bader_charge_e": -0.39}], "atoms_within_3.5_Å_of_the_moving_H_xyz": "H 0.00 0.00 0.00; In -0.66 1.62 -0.01; H -2.14 -0.46 -0.36; O 1.75 0.06 -1.65; O 0.48 -2.40 -0.62; In 2.21 -1.25 -0.06; In 0.26 -1.26 -2.35; O -1.08 1.51 2.05; O 1.30 2.62 -0.01; Ga 2.16 1.87 -1.42; Ga -1.23 -0.03 2.99; O -1.48 -1.73 2.37; O -1.18 2.64 -1.85; Ga -3.44 0.38 -0.10", "imaginary_wavenumber_cm⁻¹": 126}, "end": {"hydrogen_is": "two H on metals", "hydrogen": [{"nearest_O_Å": 2.742, "its_metals": "Ga at 1.68 Å (3 O), In at 2.03 Å (4 O)", "other_H_Å": 2.849, "Bader_charge_e": -0.48}, {"nearest_O_Å": 2.499, "its_metals": "In at 1.84 Å (4 O), In at 2.15 Å (4 O)", "other_H_Å": 2.849, "Bader_charge_e": -0.45}]}, "end_over_the_start_eV": {"r²SCAN": 0.13, "HSE06": 0.21, "DD-PBE0": 0.2, "HISS": 0.23, "HSE06, relaxed": 0.2}, "barrier_eV": {"r²SCAN": 0.51, "HSE06": 0.57, "DD-PBE0": 0.55, "HISS": 0.57, "HSE06, relaxed": 0.56}, "barrier's_range_across_methods": {"eV": 0.06, "percent_of_their_mean": 11}, "zero-point_change_eV": -0.01, "rates": {"100 °C": {"prefactor_THz": 19.0, "log10_of_the_rate_per_second": {"r²SCAN": 6.4, "HSE06": 5.6, "DD-PBE0": 5.8, "HISS": 5.6, "HSE06, relaxed": 5.7}, "range_in_decades": 0.8, "H's_rate_over_D's": 1.1}, "250 °C": {"prefactor_THz": 20.0, "log10_of_the_rate_per_second": {"r²SCAN": 8.4, "HSE06": 7.9, "DD-PBE0": 8.0, "HISS": 7.8, "HSE06, relaxed": 7.9}, "range_in_decades": 0.6, "H's_rate_over_D's": 1.1}, "400 °C": {"prefactor_THz": 22.0, "log10_of_the_rate_per_second": {"r²SCAN": 9.5, "HSE06": 9.1, "DD-PBE0": 9.2, "HISS": 9.1, "HSE06, relaxed": 9.1}, "range_in_decades": 0.5, "H's_rate_over_D's": 1.1}}}, {"hop": "H moves among the metals", "saddles_on_the_way": 1, "H_moves_Å": [2.19, 0.93], "film's_change": {"furthest_move": "O by 1.34 Å", "move_over_0.5_Å": "3 O, 1 In and 1 Ga", "bonds_broken": "3 In–O", "bonds_made": "1 In–O and 1 Zn–O"}, "saddle": {"its_unstable_mode_moves_most": "O", "hydrogen": [{"nearest_O_Å": 2.471, "its_metals": "Zn at 1.67 Å (3 O), In at 2.13 Å (5 O)", "other_H_Å": 3.434, "Bader_charge_e": -0.47}, {"nearest_O_Å": 2.799, "its_metals": "In at 1.80 Å (4 O), In at 2.22 Å (5 O)", "other_H_Å": 3.434, "Bader_charge_e": -0.44}], "moving_O's_metals": "Ga at 1.75 Å (3 O), Ga at 1.84 Å (4 O)", "atoms_within_3.5_Å_of_the_moving_O_xyz": "O 0.00 0.00 0.00; Ga 0.61 0.68 -1.50; Ga 0.20 0.21 1.82; H 0.60 -1.84 -1.58; O -1.38 -0.63 2.23; In -1.70 -1.99 0.68; Zn 1.38 -2.57 -0.29; O 1.82 -0.19 2.48; O 0.05 0.03 -3.09; O -0.41 1.87 2.43; O 1.65 2.16 -1.54; O 0.03 -3.09 1.04; O -2.20 -2.31 -1.31", "imaginary_wavenumber_cm⁻¹": 47}, "end": {"hydrogen_is": "two H on metals", "hydrogen": [{"nearest_O_Å": 2.365, "its_metals": "Zn at 1.84 Å (4 O), In at 1.85 Å (4 O)", "other_H_Å": 3.638, "Bader_charge_e": -0.44}, {"nearest_O_Å": 2.681, "its_metals": "Ga at 1.74 Å (3 O), In at 2.01 Å (5 O)", "other_H_Å": 3.638, "Bader_charge_e": -0.49}]}, "end_over_the_start_eV": {"r²SCAN": 0.68, "HSE06": 0.7, "DD-PBE0": 0.73, "HISS": 0.76, "HSE06, relaxed": 0.69}, "barrier_eV": {"r²SCAN": 0.96, "HSE06": 0.9, "DD-PBE0": 0.93, "HISS": 0.95, "HSE06, relaxed": 0.9}, "barrier's_range_across_methods": {"eV": 0.06, "percent_of_their_mean": 7}, "zero-point_change_eV": -0.03, "rates": {"100 °C": {"prefactor_THz": 130.0, "log10_of_the_rate_per_second": {"r²SCAN": 1.1, "HSE06": 1.9, "DD-PBE0": 1.5, "HISS": 1.3, "HSE06, relaxed": 1.9}, "range_in_decades": 0.8, "H's_rate_over_D's": 1.3}, "250 °C": {"prefactor_THz": 120.0, "log10_of_the_rate_per_second": {"r²SCAN": 4.8, "HSE06": 5.4, "DD-PBE0": 5.1, "HISS": 4.9, "HSE06, relaxed": 5.4}, "range_in_decades": 0.6, "H's_rate_over_D's": 1.2}, "400 °C": {"prefactor_THz": 110.0, "log10_of_the_rate_per_second": {"r²SCAN": 6.8, "HSE06": 7.3, "DD-PBE0": 7.1, "HISS": 7.0, "HSE06, relaxed": 7.3}, "range_in_decades": 0.5, "H's_rate_over_D's": 1.1}}}, {"hop": "from two H on metals to one H on metal and a hydroxyl", "saddles_on_the_way": 1, "H_moves_Å": [0.81, 2.02], "film's_change": {"furthest_move": "O by 0.83 Å", "move_over_0.5_Å": "2 O", "bonds_broken": "1 In–O", "bonds_made": "1 In–O and 1 Zn–O"}, "saddle": {"its_unstable_mode_moves_most": "H", "hydrogen": [{"nearest_O_Å": 2.658, "its_metals": "Ga at 1.57 Å (3 O)", "other_H_Å": 2.851, "Bader_charge_e": -0.44}, {"nearest_O_Å": 1.34, "next_O_Å": 2.61, "between_those_O_Å": 3.1, "nearest_O's_metals": "Ga at 1.99 Å (4 O), In at 2.17 Å (5 O), In at 2.21 Å (5 O)", "its_metals": "In at 1.85 Å (3 O), In at 2.24 Å (5 O)", "other_H_Å": 2.851, "Bader_charge_e": 0.02}], "atoms_within_3.5_Å_of_the_moving_H_xyz": "H 0.00 0.00 0.00; O 1.16 -0.39 -0.54; In -1.16 1.13 0.90; In -0.41 -1.67 -1.44; Ga 1.63 1.53 -0.49; O 0.76 2.33 0.88; In 1.79 -1.97 0.81; H -2.64 -0.88 0.64; O -0.01 -2.85 0.24; O -1.15 -0.28 -2.85; Zn -0.88 1.62 -2.58; O 0.97 2.37 -2.08", "imaginary_wavenumber_cm⁻¹": 942}, "end": {"hydrogen_is": "one H on metal and a hydroxyl", "hydrogen": [{"nearest_O_Å": 2.601, "its_metals": "Ga at 1.57 Å (3 O)", "other_H_Å": 3.44, "Bader_charge_e": -0.44}, {"nearest_O_Å": 0.992, "next_O_Å": 2.53, "between_those_O_Å": 3.0, "nearest_O's_metals": "Ga at 2.08 Å (4 O), In at 2.23 Å (5 O), In at 2.34 Å (5 O)", "other_H_Å": 3.44, "Bader_charge_e": 0.46}], "trapped_electrons": {"of_the_highest_filled_level": "In with 3 O has 22% (and gains 0.90 e)"}}, "end_over_the_start_eV": {"r²SCAN": 0.77, "HSE06": 0.77, "DD-PBE0": 0.9, "HISS": 1.07, "HSE06, relaxed": 0.77}, "barrier_eV": {"r²SCAN": 1.06, "HSE06": 1.15, "DD-PBE0": 1.27, "HISS": 1.41, "HSE06, relaxed": 1.16}, "barrier's_range_across_methods": {"eV": 0.35, "percent_of_their_mean": 29}, "zero-point_change_eV": -0.08, "rates": {"100 °C": {"prefactor_THz": 310.0, "log10_of_the_rate_per_second": {"r²SCAN": 0.1, "HSE06": -1.1, "DD-PBE0": -2.7, "HISS": -4.6, "HSE06, relaxed": -1.1}, "range_in_decades": 4.7, "H's_rate_over_D's": 2.2}, "250 °C": {"prefactor_THz": 150.0, "log10_of_the_rate_per_second": {"r²SCAN": 3.9, "HSE06": 3.1, "DD-PBE0": 1.9, "HISS": 0.6, "HSE06, relaxed": 3.0}, "range_in_decades": 3.3, "H's_rate_over_D's": 1.7}, "400 °C": {"prefactor_THz": 120.0, "log10_of_the_rate_per_second": {"r²SCAN": 6.1, "HSE06": 5.4, "DD-PBE0": 4.5, "HISS": 3.5, "HSE06, relaxed": 5.4}, "range_in_decades": 2.6, "H's_rate_over_D's": 1.6}}}, {"hop": "from two H on metals to H₂", "saddles_on_the_way": 2, "H_moves_Å": [1.1, 1.4], "film's_change": {"furthest_move": "O by 1.53 Å", "move_over_0.5_Å": "4 O and 1 Ga", "bonds_broken": "2 In–O", "bonds_made": "1 In–O, 1 Ga–O and 1 Zn–O"}, "saddle": {"its_unstable_mode_moves_most": "H", "hydrogen": [{"nearest_O_Å": 2.559, "its_metals": "Ga at 1.70 Å (3 O)", "other_H_Å": 1.011, "Bader_charge_e": -0.29}, {"nearest_O_Å": 2.631, "its_metals": "In at 1.94 Å (3 O)", "other_H_Å": 1.011, "Bader_charge_e": -0.09}], "atoms_within_3.5_Å_of_the_moving_H_xyz": "H 0.00 0.00 0.00; H -0.84 -0.51 0.25; In 0.95 1.65 0.39; Ga -2.09 0.63 0.39; In 1.56 -1.02 -1.69; O -1.28 2.29 0.26; O -0.62 -1.81 -2.05; O 1.82 -2.16 0.05; O 0.37 1.53 2.45; Zn -1.17 -0.24 -2.93; O 3.04 0.26 -0.83; O -3.01 0.16 -1.13; O -0.09 -1.63 2.87; O -2.72 -0.13 1.94; O 0.84 0.25 -3.25; O -0.98 -3.19 0.74; Zn -1.85 -2.10 2.06", "imaginary_wavenumber_cm⁻¹": 605}, "end": {"hydrogen_is": "H₂", "hydrogen": [{"nearest_O_Å": 2.016, "other_H_Å": 0.757, "Bader_charge_e": 0.08}, {"nearest_O_Å": 2.668, "other_H_Å": 0.757, "Bader_charge_e": -0.15}], "trapped_electrons": {"of_the_highest_filled_level": "In with 3 O has 29% (and gains 0.92 e)"}}, "end_over_the_start_eV": {"r²SCAN": 0.79, "HSE06": 0.96, "DD-PBE0": 1.16, "HISS": 1.35, "HSE06, relaxed": 0.95}, "barrier_eV": {"r²SCAN": 1.17, "HSE06": 1.41, "DD-PBE0": 1.59, "HISS": 1.75, "HSE06, relaxed": 1.41}, "barrier's_range_across_methods": {"eV": 0.58, "percent_of_their_mean": 40}, "zero-point_change_eV": -0.1, "rates": {"100 °C": {"prefactor_THz": 510.0, "log10_of_the_rate_per_second": {"r²SCAN": -1.0, "HSE06": -4.3, "DD-PBE0": -6.7, "HISS": -8.9, "HSE06, relaxed": -4.3}, "range_in_decades": 7.8, "H's_rate_over_D's": 1.8}, "250 °C": {"prefactor_THz": 280.0, "log10_of_the_rate_per_second": {"r²SCAN": 3.2, "HSE06": 0.9, "DD-PBE0": -0.8, "HISS": -2.4, "HSE06, relaxed": 0.9}, "range_in_decades": 5.6, "H's_rate_over_D's": 1.6}, "400 °C": {"prefactor_THz": 210.0, "log10_of_the_rate_per_second": {"r²SCAN": 5.6, "HSE06": 3.8, "DD-PBE0": 2.5, "HISS": 1.2, "HSE06, relaxed": 3.8}, "range_in_decades": 4.4, "H's_rate_over_D's": 1.5}}}]}], "note_on_the_runs": "A run of rough relaxations has up to four, with the time of all and the steps of the longest.", "run_times": ["rough r²SCAN relaxations of a search, in our DFT code, 8 runs (169 atoms): 438 to 1,053 s each on 8 vCPUs (AMD EPYC).", "rough r²SCAN bands, with their saddles and descents, in our DFT code, 48 runs (169 atoms): 111 to 3,412 s each on 8 vCPUs (AMD EPYC, Intel Xeon).", "rough r²SCAN relaxations of a search, in our DFT code, 8 runs (169 atoms): 804 to 4,903 s each on 4 vCPUs (AMD EPYC, Intel Xeon).", "a rough r²SCAN saddle and its descents, in our DFT code (169 atoms): 349 s on 4 vCPUs (AMD EPYC).", "r²SCAN saddle search and single point, in our DFT code, 5 runs (169 atoms): 285 to 884 s each on 8 vCPUs (AMD EPYC, Intel Xeon).", "single points in HSE06, DD-PBE0, HISS, with the search for lower states, in our DFT code, 8 runs (169 atoms): 43 to 116 s each on one H100.", "HSE06 saddle search and single point, in our DFT code, 4 runs (169 atoms): 36 to 58 s each on one H100.", "r²SCAN relaxation and single point, in our DFT code, 4 runs (169 atoms): 206 to 250 s each on 8 vCPUs (AMD EPYC).", "HSE06 relaxation and single point, in our DFT code, 4 runs (169 atoms): 25 to 41 s each on one H100.", "the whole cell's rough r²SCAN force constants, by finite differences, in our DFT code, 5 runs (169 atoms): 214 to 275 s each on one H100."]}